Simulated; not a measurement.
{"series": "Sn at the grain boundaries of Ir (fcc)", "what_changes": "the boundary", "about": "These values are gathered from the members' own records, and the series may have further members that aren't given here. A pair of members is compared in the methods that have both. The methods disagree on it if two put it in opposite orders, each by more than any stated margin, and it's otherwise too close to tell if one is within that margin. Signs are counted likewise. A percentage is null where the mean size is within the margin. Agreement between methods doesn't show that they're right.", "quantities": [{"quantity": "segregation energy, in eV: the guest's lowest form at the boundary less its lowest in the bulk, so negative where it's bound", "methods_and_checks": ["r²SCAN relaxations, from a learned potential's search, with the other methods as single points on those structures, scaled to their own lattices. They're at 0 K, with one guest in a small periodic cell. In our tests on 14 cases in metals, twice the area moved the lowest segregation energy by 0.04 eV on average (6% of the mean size, and at most 0.20 eV), and the change in the work of separation by 0.05 eV on average (5% of the mean size, and at most 0.39 eV). Harder searches on other potentials found a form over 0.05 eV lower, in the bulk or at the boundary, in none of 40 random cases, and on the faces in 1 of 40. This sort missed its lab check, of segregation energies in metals. Differences between guests' enthalpies in one metal were off by 0.43 eV, or 139% of their measured size. The median of three of our higher-energy boundaries stood for a polycrystal. Ours is the lowest site's energy at 0 K, while a measurement is made hot, and averages over many sites."], "members": [{"member": "Σ3 (111)[1-10] symmetric tilt boundary", "r²SCAN": -0.1, "PBEsol": -0.12, "RPBE": -0.1}, {"member": "Σ11 (113)[1-10] symmetric tilt boundary", "r²SCAN": -0.45, "PBEsol": -0.48, "RPBE": -0.43}, {"member": "Σ3 (112)[1-10] symmetric tilt boundary", "r²SCAN": -0.59, "PBEsol": -0.63, "RPBE": -0.58}, {"member": "Σ5 (001) twist boundary", "r²SCAN": -0.86, "PBEsol": -0.93, "RPBE": -0.86}, {"member": "Σ7 (321)[-111] symmetric tilt boundary", "r²SCAN": -0.79, "PBEsol": -0.87, "RPBE": -0.8}, {"member": "Σ9 (114)[1-10] symmetric tilt boundary", "r²SCAN": -1.17, "PBEsol": -1.28, "RPBE": -1.15}, {"member": "Σ5 (210)[001] symmetric tilt boundary", "r²SCAN": -1.01, "PBEsol": -1.1, "RPBE": -1.03}, {"member": "Σ5 (310)[001] symmetric tilt boundary", "r²SCAN": -1.11, "PBEsol": -1.25, "RPBE": -1.14}], "agreement": {"margin": 0.05, "all methods": {"on_each_member's_sign": {"agree": 8, "disagree": 0}, "on_each_pair's_order": {"agree": 27, "disagree": 0, "too_close_to_tell": 1}}, "PBEsol against r²SCAN": {"on_each_member's_sign": {"agree": 8, "disagree": 0}, "on_each_pair's_order": {"agree": 27, "disagree": 0, "too_close_to_tell": 1}, "mean_difference": -0.0725, "mean_absolute_difference_as_percent_of_the_mean_size": 9.5, "mean_absolute_difference_in_changes_between_members_as_percent_of_their_mean_size": 11.6}, "RPBE against r²SCAN": {"on_each_member's_sign": {"agree": 8, "disagree": 0}, "on_each_pair's_order": {"agree": 27, "disagree": 0, "too_close_to_tell": 1}, "mean_difference": -0.00125, "mean_absolute_difference_as_percent_of_the_mean_size": 1.8, "mean_absolute_difference_in_changes_between_members_as_percent_of_their_mean_size": 5.0}}}, {"quantity": "change in the ideal work of separation, in eV for each guest, when the boundary is parted into two free faces, with the guest in its lowest form on or just under either face", "methods_and_checks": ["r²SCAN relaxations, from a learned potential's search, with the other methods as single points on those structures, scaled to their own lattices. They're at 0 K, with one guest in a small periodic cell. In our tests on 14 cases in metals, twice the area moved the lowest segregation energy by 0.04 eV on average (6% of the mean size, and at most 0.20 eV), and the change in the work of separation by 0.05 eV on average (5% of the mean size, and at most 0.39 eV). Harder searches on other potentials found a form over 0.05 eV lower, in the bulk or at the boundary, in none of 40 random cases, and on the faces in 1 of 40. This sort passed its lab check, of the sign of a guest's effect on cohesion in metals. Most of those measurements are loose, and the size of the change is unchecked."], "members": [{"member": "Σ3 (111)[1-10] symmetric tilt boundary", "r²SCAN": -1.99, "PBEsol": -2.03, "RPBE": -2.02}, {"member": "Σ11 (113)[1-10] symmetric tilt boundary", "r²SCAN": -2.62, "PBEsol": -2.7, "RPBE": -2.49}, {"member": "Σ3 (112)[1-10] symmetric tilt boundary", "r²SCAN": -2.37, "PBEsol": -2.45, "RPBE": -2.25}, {"member": "Σ5 (001) twist boundary", "r²SCAN": -2.09, "PBEsol": -2.05, "RPBE": -1.98}, {"member": "Σ7 (321)[-111] symmetric tilt boundary", "r²SCAN": -2.45, "PBEsol": -2.54, "RPBE": -2.28}, {"member": "Σ9 (114)[1-10] symmetric tilt boundary", "note": "The parted cell's thin grains or its second boundary changed as it relaxed. ", "r²SCAN": -1.82, "PBEsol": -1.82, "RPBE": -1.7}, {"member": "Σ5 (210)[001] symmetric tilt boundary", "note": "So its faces are metastable, and the value of a guest that disturbs them is unsure by up to about 0.5 eV.", "r²SCAN": -2.17, "PBEsol": -2.25, "RPBE": -2.0}, {"member": "Σ5 (310)[001] symmetric tilt boundary", "r²SCAN": -1.98, "PBEsol": -2.01, "RPBE": -1.8}], "agreement": {"margin": 0.05, "all methods": {"on_each_member's_sign": {"agree": 8, "disagree": 0}, "on_each_pair's_order": {"agree": 22, "disagree": 0, "too_close_to_tell": 6}}, "PBEsol against r²SCAN": {"on_each_member's_sign": {"agree": 8, "disagree": 0}, "on_each_pair's_order": {"agree": 25, "disagree": 0, "too_close_to_tell": 3}, "mean_difference": -0.045, "mean_absolute_difference_as_percent_of_the_mean_size": 2.5, "mean_absolute_difference_in_changes_between_members_as_percent_of_their_mean_size": 16.4}, "RPBE against r²SCAN": {"on_each_member's_sign": {"agree": 8, "disagree": 0}, "on_each_pair's_order": {"agree": 23, "disagree": 0, "too_close_to_tell": 5}, "mean_difference": 0.121, "mean_absolute_difference_as_percent_of_the_mean_size": 5.9, "mean_absolute_difference_in_changes_between_members_as_percent_of_their_mean_size": 21.0}}}]}